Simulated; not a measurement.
{"material": "I4/mcm Zr₂Ni(110) on Fm-3m Na₂O(111)", "family": "metals on semiconductors and insulators", "design": {"substrate": "Na2O", "film": "Zr2Ni", "fit": 1}, "method": "One abrupt interface between two stoichiometric slabs in vacuum, at 0 K, with the film strained to the substrate. Indices are on the axes of each space group's standard setting. Each crystal was relaxed beforehand in r²SCAN+rVV10 in VASP. The learned potential PET-MAD ranked its faces and endings, and with D3 chose the arrangement, and but for magnetic metals and some other magnets set the film's thinning and inner displacements and each slab's far face, which DFT holds as they are. r²SCAN+rVV10 in our DFT code (PAW, 480 eV, dipole correction) relaxed up to 6 Å on each side of the interface, and the same atoms of each slab alone, for up to three pairs of endings. The values are those of the pair with the highest work of separation less the cost of its two cuts, which is the potential's less what the bare slabs gain in DFT. Band edges are those of the unstrained bulk crystals in HSE06, plus any spin–orbit shift from r²SCAN in VASP, lined up by the atoms' potentials in each slab's middle, and followed to the interface along any field there.", "check_against_measurements": {"summary": "The barriers were compared with published measurements on 249 pairs, whatever face was measured and with a pair's two barriers related by its measured gap, and were 0.45 eV off for electrons and 0.53 for holes (root mean square), with the largest misses on wide gaps. Their differences between two substrates under one metal beat predicting none, though for electrons only narrowly without the gaps of over 5 eV, but those between two metals on one substrate didn't: they were 0.44 eV off against 0.38, though 70% of those measured at 0.2 eV or more had the right sign. The works were compared with those of 62 pairs, mostly from liquid drops on ceramics or glass and then raised by 28% (the median by which the solid metals' calculated surface energies exceed their liquids' measured surface tensions), and were 0.76 J/m² too high on average, most of all on nitrides, SiC and diamond, and their differences were worse than predicting none (1.04 against 0.54 J/m²). The dipole is unchecked. Where two metals' barriers were calculated to differ by 0.65 eV or more, the measured difference was typically a third of that, so a ranking of metals is the calculation's, and may not hold in real contacts. The 25 electron barriers that were calculated at 0.6 eV or less, with 1.5 eV or more for holes, were 0.5 eV too low on average. About a fifth of the library was added after this comparison: most of its magnets, ordered alloys and semimetals, every crystal of over 24 atoms, and those with Pr, Nd or a noble gas. Eleven electron barriers with those metals, seven of them Cr's, were then 0.77 eV off, or 0.43 without Cr on BN, which was 2.2 eV too low. Three more were stopped unfinished.", "properties": {"electron barrier": {"bar": "missed, with an error in a change of substrate of 0.63 eV, against a bar of 0.40 and 1.31 for predicting no change", "least_change_taken_as_resolved": "0.65 eV"}, "hole barrier": {"bar": "missed, with an error in a change of substrate of 0.80 eV, against a bar of 0.40 and 1.71 for predicting no change", "least_change_taken_as_resolved": "0.8 eV"}}, "failed": {"a barrier's change between two metals on one substrate": "an error of 0.44 eV, against a bar of 0.40 and 0.38 for predicting no change", "work of separation": "an error in a change of 1.04 J/m², against a bar of 0.45 and 0.54 for predicting no change"}}, "known_limit": "Against measurements of liquid metals on crystals with a gap, this method's works of separation did worse than predicting no change. They are those of ideal, clean faces, and can be many times the measured ones, above all on diamond, SiC and nitrides. Our DFT code often warns that a k-mesh, which is shifted off Γ, lacks the crystal's symmetry. For 107 bulk crystals with that warning, the HSE06 gaps were within 0.1 eV of VASP's. Its effect on the slabs is untested.", "warnings": ["Nothing tests how far the two crystals would react in time, or whether this interface could be grown. Other faces, endings or oxygen contents can give very different values."], "caution": "Some of these results are doubtful; see the notes after them.", "substrate": {"formula": "Na2O", "space_group": "Fm-3m", "lattice_lengths_A": [5.461, 5.461, 5.461], "face": "(111)", "cells_in_the_ending": 1, "outer_planes_before_relaxing": "Na, O at 0.8 Å, Na at 1.6 Å", "on_the_relaxed_bare_face": "each element's outermost atom lies at a depth of 0.0 Å for Na and 0.8 Å for O", "hse06_gap_eV": 3.59, "r2scan_rvv10_gap_without_spin_orbit_coupling_eV": 2.64, "spin_orbit_coupling_included": false, "bare_ionisation_energy_eV": 3.93, "bare_electron_affinity_eV": 0.34}, "film": {"formula": "Zr2Ni", "space_group": "I4/mcm", "lattice_lengths_A": [6.451, 6.451, 5.235], "face": "(110)", "cells_in_the_ending": 1, "outer_planes_before_relaxing": "Zr, Ni₂ at 0.8 Å, Zr at 1.6 Å", "on_the_relaxed_bare_face": "each element's outermost atom lies at a depth of 0.0 Å for Zr and 0.6 Å for Ni", "note": "The lattice lengths are the unstrained crystal's, and the bare levels the strained film's.", "bare_work_function_eV": 3.54}, "fit": "4 cells of Zr₂Ni(110) on 7 of Na₂O(111), with [1-11] along [2-31], in 90.4 Å² and 198 atoms; the film is strained by −2.4% and −3.0% in the plane and +3.7% along its normal", "values": {"electron_barrier_eV": 0.25, "hole_barrier_eV": 3.35, "work_of_separation_J_per_m2": 1.49, "shortest_distance_across_A": 1.98, "interface_dipole_eV": 2.95}, "standard_errors": {}, "definitions": {"electron_barrier_eV": "The substrate's conduction edge less the Fermi level.", "hole_barrier_eV": "The Fermi level less the substrate's valence edge.", "work_of_separation_J_per_m2": "The energy to part the interface into two relaxed slabs, with the film still strained.", "shortest_distance_across_A": "The shortest distance between an atom of the substrate and one of the film.", "interface_dipole_eV": "How far joining raises the film's levels against the substrate's, from where a common vacuum level puts them."}, "search": ["the learned potential PET-MAD, with D3's dispersion, relaxed 32 placings of 2 pairs of endings, and has a work of separation of 1.81 J/m² for this one", "Na₂O ends, before relaxing and in one cell of its face, in Na, O at 0.8 Å, Na at 1.6 Å", "Zr₂Ni ends, before relaxing and in one cell of its face, in Zr, Ni₂ at 0.8 Å, Zr at 1.6 Å"], "other_endings": ["in the same DFT with Zr₂Ni ending in Zr₂, Zr at 1.5 Å, Ni₂ at 2.3 Å, which ranks 0.24 J/m² behind: electron barrier 0.29 eV, hole barrier 3.30 eV, dipole +2.82 eV and work of separation 1.25 J/m², with a bare work function of 3.45 eV for Zr₂Ni and Zr–O nearest across (its joined cell's furthest atom, of Na, moved 1.93 Å; less sure, for charge in r²SCAN's own bands and a rearranged joined cell)"], "bonding": "shortest distance across 1.98 Å (Zr–O, the film's atom first); contacts within 1.17 times their covalent radii and 0.7 Å of both atoms' shortest: Zr–O 3.3 per nm² at 1.98–1.99 Å, Ni–Na 11.1 per nm² at 2.86–3.23 Å, Zr–Na 4.4 per nm² at 3.13–3.72 Å", "structure": {"cell_A": [[-1.931, 10.032, 0.0], [-7.723, -6.688, 0.0], [0.0, 0.0, 46.08]], "symbols": "Na O Na Na O Na Na O Na Na O Na Na O Na Na O Na Na O Na Na O Na Na O Na Na O Na Na O Na Na O Na Na O Na Na O Na Na O Na Na O Na Na O Na Na O Na Na O Na Na O Na Na O Na Na O Na Na O Na Na O Na Na O Na Na O Na Na O Na Na O Na Na O Na Na O Na Na O Na Na O Na Na O Na Na O Na Na O Na Na O Na Na O Na Na O Na Na O Na Na O Na Na O Na Na O Na Zr Zr Zr Ni Ni Zr Zr Zr Zr Ni Ni Zr Zr Zr Zr Ni Ni Zr Zr Zr Zr Ni Ni Zr Zr Zr Zr Ni Ni Zr Zr Zr Zr Ni Ni Zr Zr Zr Zr Ni Ni Zr Zr Zr Zr Ni Ni Zr Zr Zr Zr Ni Ni Zr Zr Zr Zr Ni Ni Zr Zr Zr Zr Ni Ni Zr Zr Zr Zr Ni Ni Zr", "substrate_atoms": 126, "positions_from_the_learned_potential_A": [[-5.79, -3.35, 6.85], [-3.86, -2.23, 7.67], [-5.79, -1.12, 8.48], [-3.86, -2.23, 10.05], [-5.79, -1.12, 10.83], [-5.79, -3.34, 11.62], [-5.79, -1.11, 13.2], [-5.79, -3.34, 13.98], [-3.86, -2.23, 14.77], [-5.79, -3.34, 16.35], [-3.86, -2.23, 17.14], [-5.79, -1.11, 17.92], [-3.83, -2.23, 19.52], [-5.78, -1.16, 20.32], [-5.9, -3.42, 20.92], [-5.66, -1.16, 22.61], [-5.37, -3.48, 24.55], [-3.42, -1.81, 24.69], [-7.72, -0.01, 6.85], [-5.79, 1.11, 7.67], [-7.72, 2.23, 8.48], [-5.79, 1.11, 10.05], [-7.72, 2.23, 10.83], [-7.72, -0.0, 11.62], [-7.72, 2.23, 13.2], [-7.72, -0.0, 13.98], [-5.79, 1.11, 14.77], [-7.72, -0.0, 16.35], [-5.79, 1.11, 17.14], [-7.72, 2.23, 17.92], [-5.8, 1.12, 19.52], [-7.77, 2.24, 20.32], [-7.74, -0.08, 21.07], [-7.8, 2.12, 22.59], [-7.64, -0.07, 23.35], [-5.8, 1.12, 23.94], [-3.86, -0.01, 6.85], [-1.93, 1.11, 7.67], [-3.86, 2.23, 8.48], [-1.93, 1.11, 10.05], [-3.86, 2.23, 10.83], [-3.86, -0.0, 11.62], [-3.86, 2.23, 13.2], [-3.86, -0.0, 13.98], [-1.93, 1.11, 14.77], [-3.86, -0.0, 16.35], [-1.93, 1.11, 17.14], [-3.86, 2.23, 17.92], [-1.96, 1.11, 19.43], [-3.84, 2.27, 20.31], [-3.8, 0.03, 21.06], [-3.92, 2.36, 22.59], [-3.86, 0.12, 23.34], [-2.87, 1.41, 24.94], [-5.79, 3.34, 6.85], [-3.86, 4.46, 7.67], [-5.79, 5.57, 8.48], [-3.86, 4.46, 10.05], [-5.79, 5.57, 10.83], [-5.79, 3.34, 11.62], [-5.79, 5.57, 13.2], [-5.79, 3.34, 13.98], [-3.86, 4.46, 14.77], [-5.79, 3.34, 16.35], [-3.86, 4.46, 17.14], [-5.79, 5.57, 17.92], [-3.88, 4.49, 19.52], [-5.85, 5.61, 20.35], [-5.86, 3.4, 21.06], [-5.88, 5.63, 22.83], [-5.89, 3.3, 23.33], [-4.37, 4.66, 24.63], [-9.65, 3.34, 6.85], [-7.72, 4.46, 7.67], [-7.72, -4.46, 8.48], [-7.72, 4.46, 10.05], [-7.72, -4.46, 10.83], [0.0, 0.0, 11.62], [-7.72, -4.46, 13.2], [0.0, 0.0, 13.98], [-7.72, 4.46, 14.77], [0.0, 0.0, 16.35], [-7.72, 4.46, 17.14], [-7.72, -4.46, 17.92], [-7.71, 4.44, 19.42], [-7.73, -4.46, 20.21], [-7.73, -6.56, 20.92], [-7.72, -4.41, 24.58], [-0.29, -0.24, 24.56], [-7.46, 3.5, 24.96], [-1.93, 3.34, 6.85], [-7.72, -2.23, 7.67], [-1.92, 5.57, 8.48], [-7.72, -2.23, 10.05], [-1.93, 5.57, 10.83], [-1.93, 3.34, 11.62], [-1.93, 5.57, 13.2], [-1.93, 3.34, 13.98], [-7.72, -2.23, 14.77], [-1.93, 3.34, 16.35], [-7.72, -2.23, 17.14], [-1.93, 5.57, 17.92], [-7.72, -2.21, 19.43], [-1.93, 5.51, 20.36], [-1.82, 3.29, 20.92], [-1.92, 5.46, 22.84], [-2.08, 3.73, 24.57], [-6.95, -1.41, 25.05], [-3.86, 6.68, 6.85], [-1.93, 7.8, 7.67], [-1.92, -1.12, 8.48], [-1.93, 7.8, 10.05], [-1.93, -1.12, 10.83], [-3.86, 6.69, 11.62], [-1.93, -1.11, 13.2], [-3.86, 6.69, 13.98], [-1.93, 7.8, 14.77], [-3.86, 6.69, 16.35], [-1.93, 7.8, 17.14], [-1.93, -1.11, 17.92], [-1.95, 7.78, 19.52], [-1.88, -1.07, 20.36], [-3.86, 6.69, 21.18], [-1.86, -1.03, 22.82], [-3.86, 6.71, 23.44], [-1.85, 7.29, 24.6], [-1.8, 0.51, 39.22], [-1.91, 8.44, 39.23], [-2.82, -2.22, 38.03], [-1.37, 1.96, 37.01], [-3.3, 0.29, 37.01], [-0.89, -0.55, 36.22], [-3.77, -1.12, 34.67], [-3.79, 6.7, 34.67], [-0.88, -0.55, 33.14], [-3.3, 0.28, 32.29], [-1.37, 1.96, 32.29], [-2.81, -2.22, 31.4], [-1.85, 0.55, 29.9], [-1.85, 8.36, 29.87], [-2.8, -2.23, 28.32], [-2.37, 6.93, 27.48], [-4.31, 5.31, 27.51], [-0.71, -0.47, 26.47], [-2.76, 5.52, 39.22], [-0.94, 3.42, 39.23], [-3.78, 2.8, 38.03], [-2.33, 6.98, 37.01], [-4.27, 5.3, 37.01], [-1.85, 4.47, 36.22], [-4.74, 3.9, 34.67], [-2.82, 1.69, 34.67], [-1.85, 4.47, 33.14], [-4.26, 5.3, 32.29], [-2.33, 6.97, 32.29], [-3.78, 2.8, 31.45], [-2.82, 5.57, 29.91], [-0.89, 3.35, 29.95], [-3.76, 2.81, 28.49], [-1.36, 1.89, 27.55], [-3.24, 0.25, 27.53], [-1.94, 4.22, 26.47], [-5.66, -2.84, 39.22], [-5.77, 5.09, 39.23], [-6.68, -5.56, 38.03], [-5.23, -1.38, 37.01], [-7.16, -3.06, 37.01], [-4.75, -3.89, 36.22], [-7.64, -4.46, 34.67], [-7.65, 3.36, 34.67], [-4.74, -3.89, 33.14], [-7.16, -3.06, 32.29], [-5.23, -1.39, 32.29], [-6.67, -5.57, 31.44], [-5.71, -2.76, 29.88], [-5.71, 5.04, 29.9], [-6.64, -5.56, 28.43], [-6.19, 3.76, 27.54], [-8.16, 1.96, 27.54], [-5.0, -3.73, 26.46], [-6.62, 2.18, 39.22], [-4.8, 0.08, 39.23], [-7.65, -0.55, 38.03], [-6.2, 3.63, 37.01], [-8.13, 1.96, 37.01], [-5.71, 1.12, 36.22], [-8.6, 0.56, 34.67], [-6.69, -1.66, 34.67], [-5.71, 1.12, 33.14], [-8.13, 1.96, 32.29], [-6.2, 3.63, 32.29], [-7.65, -0.55, 31.43], [-6.66, 2.22, 29.93], [-4.76, 0.02, 29.93], [-7.74, -0.6, 28.37], [-5.24, -1.38, 27.54], [-7.27, -3.09, 27.52], [-5.7, 1.19, 27.11]], "relaxed_positions_A": [[-5.79, -3.35, 6.85], [-3.86, -2.23, 7.67], [-5.79, -1.12, 8.48], [-3.86, -2.23, 10.05], [-5.79, -1.12, 10.83], [-5.79, -3.34, 11.62], [-5.79, -1.11, 13.2], [-5.79, -3.34, 13.98], [-3.86, -2.23, 14.77], [-5.79, -3.34, 16.35], [-3.86, -2.23, 17.14], [-5.79, -1.11, 17.92], [-3.83, -2.23, 19.54], [-5.78, -1.16, 20.31], [-5.89, -3.42, 20.98], [-5.68, -1.06, 22.65], [-5.36, -3.67, 24.63], [-3.42, -1.88, 24.75], [-7.72, -0.01, 6.85], [-5.79, 1.11, 7.67], [-7.72, 2.23, 8.48], [-5.79, 1.11, 10.05], [-7.72, 2.23, 10.83], [-7.72, 0.0, 11.62], [-7.72, 2.23, 13.2], [-7.72, 0.0, 13.98], [-5.79, 1.11, 14.77], [-7.72, 0.0, 16.35], [-5.79, 1.11, 17.14], [-7.72, 2.23, 17.92], [-5.79, 1.11, 19.56], [-7.77, 2.24, 20.3], [-7.76, -0.09, 21.09], [-7.71, 2.1, 22.6], [-7.63, -0.05, 23.34], [-5.78, 1.15, 24.17], [-3.86, -0.01, 6.85], [-1.93, 1.11, 7.67], [-3.86, 2.23, 8.48], [-1.93, 1.11, 10.05], [-3.86, 2.23, 10.83], [-3.86, 0.0, 11.62], [-3.86, 2.23, 13.2], [-3.86, 0.0, 13.98], [-1.93, 1.11, 14.77], [-3.86, 0.0, 16.35], [-1.93, 1.11, 17.14], [-3.86, 2.23, 17.92], [-1.95, 1.11, 19.45], [-3.83, 2.27, 20.3], [-3.78, 0.01, 21.08], [-3.96, 2.31, 22.61], [-3.86, 0.13, 23.33], [-2.83, 1.34, 24.98], [-5.79, 3.34, 6.85], [-3.86, 4.46, 7.67], [-5.79, 5.57, 8.48], [-3.86, 4.46, 10.05], [-5.79, 5.57, 10.83], [-5.79, 3.34, 11.62], [-5.79, 5.57, 13.2], [-5.79, 3.34, 13.98], [-3.86, 4.46, 14.77], [-5.79, 3.34, 16.35], [-3.86, 4.46, 17.14], [-5.79, 5.57, 17.92], [-3.87, 4.49, 19.54], [-5.85, 5.61, 20.32], [-5.84, 3.42, 21.07], [-5.87, 5.62, 22.89], [-5.88, 3.3, 23.32], [-4.34, 4.66, 24.67], [-9.65, 3.34, 6.85], [-7.72, 4.46, 7.67], [-7.72, -4.46, 8.48], [-7.72, 4.46, 10.05], [-7.72, -4.46, 10.83], [0.0, 0.0, 11.62], [-7.72, -4.46, 13.2], [0.0, 0.0, 13.98], [-7.72, 4.46, 14.77], [0.0, 0.0, 16.35], [-7.72, 4.46, 17.14], [-7.72, -4.46, 17.92], [-7.71, 4.44, 19.45], [-7.72, -4.46, 20.2], [-7.74, -6.56, 20.99], [-7.71, -4.39, 24.7], [-0.37, -0.16, 24.63], [-7.45, 3.61, 24.95], [-1.93, 3.34, 6.85], [-7.72, -2.23, 7.67], [-1.92, 5.57, 8.48], [-7.72, -2.23, 10.05], [-1.93, 5.57, 10.83], [-1.93, 3.34, 11.62], [-1.93, 5.57, 13.2], [-1.93, 3.34, 13.98], [-7.72, -2.23, 14.77], [-1.93, 3.34, 16.35], [-7.72, -2.23, 17.14], [-1.93, 5.57, 17.92], [-7.71, -2.21, 19.45], [-1.92, 5.5, 20.32], [-1.82, 3.3, 20.97], [-1.9, 5.46, 22.94], [-2.0, 3.76, 24.65], [-7.08, -1.34, 25.13], [-3.86, 6.68, 6.85], [-1.93, 7.8, 7.67], [-1.92, -1.12, 8.48], [-1.93, 7.8, 10.05], [-1.93, -1.12, 10.83], [-3.86, 6.69, 11.62], [-1.93, -1.11, 13.2], [-3.86, 6.69, 13.98], [-1.93, 7.8, 14.77], [-3.86, 6.69, 16.35], [-1.93, 7.8, 17.14], [-1.93, -1.11, 17.92], [-1.95, 7.78, 19.54], [-1.87, -1.07, 20.32], [-3.85, 6.7, 21.19], [-1.86, -1.03, 22.91], [-3.85, 6.71, 23.42], [-1.86, 7.34, 24.64], [-1.81, 0.5, 39.27], [-1.92, 8.43, 39.29], [-2.84, -2.22, 38.09], [-1.39, 1.96, 37.07], [-3.32, 0.28, 37.07], [-0.9, -0.55, 36.27], [-3.79, -1.12, 34.72], [-3.81, 6.7, 34.73], [-0.9, -0.55, 33.19], [-3.32, 0.28, 32.35], [-1.39, 1.95, 32.35], [-2.82, -2.24, 31.46], [-1.85, 0.54, 29.93], [-1.86, 8.35, 29.91], [-2.8, -2.23, 28.39], [-2.35, 6.95, 27.5], [-4.34, 5.31, 27.54], [-0.72, -0.45, 26.57], [-2.78, 5.52, 39.27], [-0.96, 3.42, 39.29], [-3.8, 2.79, 38.09], [-2.35, 6.97, 37.07], [-4.28, 5.3, 37.07], [-1.87, 4.46, 36.27], [-4.76, 3.9, 34.72], [-2.84, 1.68, 34.73], [-1.87, 4.46, 33.19], [-4.28, 5.3, 32.35], [-2.35, 6.97, 32.35], [-3.78, 2.81, 31.52], [-2.84, 5.56, 29.94], [-0.92, 3.35, 29.98], [-3.8, 2.79, 28.56], [-1.34, 1.89, 27.61], [-3.21, 0.2, 27.58], [-1.95, 4.22, 26.58], [-5.67, -2.84, 39.27], [-5.79, 5.09, 39.29], [-6.7, -5.57, 38.09], [-5.25, -1.39, 37.07], [-7.18, -3.06, 37.07], [-4.76, -3.9, 36.27], [-7.65, -4.46, 34.72], [-7.67, 3.36, 34.73], [-4.76, -3.9, 33.19], [-7.18, -3.06, 32.35], [-5.25, -1.39, 32.35], [-6.7, -5.57, 31.51], [-5.75, -2.76, 29.95], [-5.73, 5.06, 29.93], [-6.63, -5.59, 28.53], [-6.23, 3.76, 27.57], [-8.16, 1.97, 27.56], [-4.98, -3.78, 26.57], [-6.64, 2.17, 39.27], [-4.82, 0.07, 39.29], [-7.66, -0.55, 38.09], [-6.21, 3.63, 37.07], [-8.14, 1.96, 37.07], [-5.73, 1.12, 36.27], [-8.62, 0.55, 34.72], [-6.7, -1.66, 34.73], [-5.73, 1.12, 33.19], [-8.14, 1.95, 32.35], [-6.21, 3.63, 32.35], [-7.69, -0.56, 31.5], [-6.68, 2.23, 30.06], [-4.76, 0.01, 30.04], [-7.73, -0.58, 28.47], [-5.24, -1.41, 27.59], [-7.26, -3.07, 27.59], [-5.7, 1.16, 27.29]], "largest_force_eV_per_A": 0.049}, "notes_on_the_results": {"warnings": ["The slab of Na₂O carries a field, by which its levels are put 0.25 eV lower at the interface than in its middle. The values are less sure for that.", "The joined cell has rearranged, moving an atom of Na in Na₂O by 2.1 Å, and another search could end elsewhere."]}, "run_times": ["structure search with the learned potential PET-MAD and D3 (198 atoms): 598 s on 16 vCPUs (AMD EPYC).", "r²SCAN+rVV10 potentials and edges of a bulk crystal in our DFT code (3 atoms): 9 s on 16 vCPUs (AMD EPYC).", "HSE06 band edges of a bulk crystal in our DFT code (3 atoms): 6 s on 16 vCPUs (Intel Xeon).", "r²SCAN+rVV10 relaxation of a slab in our DFT code, 3 runs (198 atoms): 3,656 to 9,484 s each on 16 vCPUs (Intel Xeon).", "r²SCAN+rVV10 single point of a slab in our DFT code, 2 runs (198 atoms): 1,428 to 1,716 s each on 60 vCPUs (Intel Xeon).", "r²SCAN+rVV10 relaxation of a slab in our DFT code, 3 runs (72 to 126 atoms): 82 to 137 s each on 16 vCPUs (Intel Xeon).", "r²SCAN+rVV10 single point of a slab in our DFT code, 3 runs (72 to 126 atoms): 117 to 215 s each on 16 vCPUs (Intel Xeon)."]}